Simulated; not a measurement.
{"formula": "Ra4YIr3O12", "space_group": "R-3m", "property": "orbital make-up of the electronic states", "method": {"name": "r²SCAN, with Löwdin's projections of the states", "program": "our DFT code", "known_error": "In our tests on 61 crystals, our DFT code and VASP agreed within 0.05 eV on a centre and 1 point on a share nine times in ten, but another choice of orbitals often changes a share by 10 to 60% of itself, and typically moves a centre by 0.1 eV, or by 0.3 for an early metal's d and 0.7 for a metal's p."}, "notes": ["Our DFT code projects the states on free atoms' orbitals, made orthogonal by Löwdin's method, and our own script averages over energy, so counts and shares are approximate.", "A shell's centre is the mean energy of the middle 80% of its filled states, over all its element's atoms, and its marks are the means around their 10% and 90% points. Its count includes its share of the bonds, so a formally empty shell has one too.", "What a shell has below the lowest energy that is counted, as in the 2s bands of N, O and F, is left out, so its count can be short.", "Energies are from the Fermi level, and states are counted down to −12 eV. A shell may have gaps between its marks, so its centre is a mean and needn't be a level. Weight in a distant band can pull a mark far out, and the centre too.", "Densities of states are of both spins, and are converged to about 5%, except beside narrow peaks and in dips. Those at the Fermi level are averaged over about 0.1 eV, so beside a steep edge they take in its tail.", "The rest of the states lies in shells that aren't named, such as most elements' outer s, or in no orbital, as between the atoms. Most metals' empty p shells aren't projected on, so their neighbours' counts and shares take in part of that weight.", "The empty d shell of Ra is projected on for the shares, and not for the counts.", "The d shells of Ra and Y are wide enough to take in part of the neighbours' states, so their weight in the filled states and at the Fermi level can be too high.", "These states are calculated without spin–orbit coupling, which would split Ir 5d.", "The remaining notes are on the crystal's structure and ground state.", "Nearly all the compounds of Ra from which the hull is built are copies of like elements' compounds, so a missing competing phase is likelier than usual.", "The ground state's band edges weren't searched for again with spin–orbit coupling, so its gap with that may be too wide. The ground state's two gaps alone don't show whether spin–orbit coupling has inverted the bands.", "Without a U, r²SCAN can turn an insulating oxide or halide with moments into a metal.", "The magnetic orders were compared without spin–orbit coupling, which is strong on Ir, and can change which is lowest.", "r²SCAN can give a metal moments that are too large, or that the real one lacks, and can choose the wrong order."], "structure": {"cell": {"a": 5.977, "c": 29.423}, "sites": [["Ra", "6c", 0, 0, 0.1286], ["Ra", "6c", 0, 0, 0.287], ["Y", "3a", 0, 0, 0], ["Ir", "3b", 0, 0, 0.5], ["Ir", "6c", 0, 0, 0.4137], ["O", "18h", 0.1538, 0.8462, 0.4574], ["O", "18h", 0.1568, 0.8432, 0.6237]], "relaxed_in": "r²SCAN", "starting_structure": "a guess, made by putting other elements into another crystal's structure, with its cell estimated from like compounds, by learned potentials and a fit to DFT's volumes"}, "values": {"filled_shells": {"Y 4d": {"electrons_per_atom": 1.4, "centre_eV": -3.97, "lower_mark_eV": -8.1, "upper_mark_eV": -1.1}, "Ir 5d": {"electrons_per_atom": 6.6, "centre_eV": -4.16, "lower_mark_eV": -7.0, "upper_mark_eV": -0.4}, "O 2p": {"electrons_per_atom": 5.0, "centre_eV": -3.78, "lower_mark_eV": -6.5, "upper_mark_eV": -1.5}}, "states_at_the_fermi_level_per_eV_per_atom": 0.37, "mean_states_per_eV_per_atom_in_ranges_from_the_fermi_level": {"−1.5 to 0 eV": 0.4, "−0.3 to 0 eV": 0.41, "0 to 0.3 eV": 0.32, "0 to 1.5 eV": 0.13}, "shares_at_the_fermi_level_percent": {"Ir 5d": 51, "O 2p": 42, "Ra 6d": 3, "Y 4d": 1, "the rest": 3}, "states_at_the_fermi_level_per_eV_per_atom_of_its_element": {"Ra 6d": 0.063, "Y 4d": 0.063, "Ir 5d": 1.25, "O 2p": 0.26}}, "ground_state": {"method": "r²SCAN", "program": "our DFT code", "energy_above_hull_meV_per_atom": 0, "magnetic_order": "antiferromagnetic"}, "notes_on_the_results": {"notes": ["Within 1.5 eV of the Fermi level the density of states, per eV and atom and averaged over about 0.1 eV, is highest (0.66) at −0.45 eV. It stays above half of that from −1.18 to +0.13 eV. Within 1.5 eV of the Fermi level it is lowest (0.000) at the upper end of that range.", "The remaining notes are on the crystal's structure and ground state.", "The crystal's relaxation began in space group C2/m with 20 atoms in the primitive cell, and ended within 0.03 Å of the higher symmetry of space group R-3m."]}, "run_times": {"this_property": ["Our DFT code, r²SCAN single point with density of states, 2 runs (40 atoms, 147 k-points, 676-point k-mesh for the density of states, spin-polarised): 11 min each on 16 vCPUs (Intel Xeon).", "Of these, the runs added for the analysis of the shells (methods run: r²SCAN) used 3.1 vCPU-hours.", "Of these, the runs added for the analysis of the Fermi level (methods run: r²SCAN) used 2.9 vCPU-hours.", "A calculation may also rest on runs that weren't added for it."]}}